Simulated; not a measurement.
{"series": "Wet etching by H₂PO₄⁻, with 3 further water molecules: Si–NHSiH₃, with NH₂ or OH on the centre", "what_changes": "the number of OH groups on the centre", "about": "These values are gathered from the members' own records, and the series may have further members that aren't given here. A pair of members is compared in the methods that have both. The methods disagree on it if two put it in opposite orders, each by more than any stated margin, and it's otherwise too close to tell if one is within that margin. Signs are counted likewise. A percentage is null where the mean size is within the margin. Agreement between methods doesn't show that they're right.", "quantities": [{"quantity": "the free-energy barrier at 25 °C, in kJ/mol, as the largest rise from the separate reactants, their complex or an intermediate", "methods_and_checks": ["Each cluster is a free molecule, whose name gives the bond that breaks after a dash, or as atoms 1 and 2 of its SMILES, and one step's rate isn't a film's etch rate. The functionals' values are def2-TZVPD single points by PySCF 2.15.1, in SMD water unless another continuum is named, on B3LYP-D4's structures, which a learned potential proposed, and with B3LYP-D4's vibrations. Any CCSD(T) is Psi4 1.11's DLPNO, with MP2's correction to the basis limit and ωB97M-V's solvation. The separate reactants are the cluster alone, and the etchant with its waters, each at 1 mol/L but for water, which is pure. Every method's barrier is along the path whose top is the lowest found by ωB97M-V, though it may start from a minimum beside that path, and every method's highest free energy is on that same path, which needn't be the lowest by the other methods. These calculations missed their check against measurements. ωB97M-V's barriers are 13 kJ/mol (17%) off on average for molecules in water, and order 49 of 53 clearly different pairs rightly, but its differences are about as far off as the measured ones are large. Against films' etch rates it's 27 kJ/mol (30%) off for Si, Ge and their compounds, and 44 (54%) too low for metals' oxides. It orders only 24 of 35 clear pairs of films rightly, and wrongly makes nitride faster than silica in dilute HF, and Ge slower than Si in H₂O₂."]}, {"quantity": "the path's highest free energy above the separate reactants at 25 °C, in kJ/mol", "methods_and_checks": ["Each cluster is a free molecule, whose name gives the bond that breaks after a dash, or as atoms 1 and 2 of its SMILES, and one step's rate isn't a film's etch rate. The functionals' values are def2-TZVPD single points by PySCF 2.15.1, in SMD water unless another continuum is named, on B3LYP-D4's structures, which a learned potential proposed, and with B3LYP-D4's vibrations. Any CCSD(T) is Psi4 1.11's DLPNO, with MP2's correction to the basis limit and ωB97M-V's solvation. The separate reactants are the cluster alone, and the etchant with its waters, each at 1 mol/L but for water, which is pure. Every method's barrier is along the path whose top is the lowest found by ωB97M-V, though it may start from a minimum beside that path, and every method's highest free energy is on that same path, which needn't be the lowest by the other methods. These calculations missed their check against measurements. ωB97M-V's barriers are 13 kJ/mol (17%) off on average for molecules in water, and order 49 of 53 clearly different pairs rightly, but its differences are about as far off as the measured ones are large. Against films' etch rates it's 27 kJ/mol (30%) off for Si, Ge and their compounds, and 44 (54%) too low for metals' oxides. It orders only 24 of 35 clear pairs of films rightly, and wrongly makes nitride faster than silica in dilute HF, and Ge slower than Si in H₂O₂."], "members": [{"member": "Si(NH₂)₃–NHSiH₃", "ωB97M-V": 29.6, "PBE0-D3(BJ)": 28.6, "r²SCAN-D4": 25.6, "LC-ωPBE-D3(BJ)": 24.2}, {"member": "Si(NH₂)₂(OH)–NHSiH₃", "ωB97M-V": 40.2, "PBE0-D3(BJ)": 34.1, "r²SCAN-D4": 29.4, "LC-ωPBE-D3(BJ)": 34.6, "ωB97M-V in C-PCM": 49.9}, {"member": "Si(NH₂)(OH)₂–NHSiH₃", "ωB97M-V": 22.3, "PBE0-D3(BJ)": 21.5, "r²SCAN-D4": 17.7, "LC-ωPBE-D3(BJ)": 20.0, "ωB97M-V in C-PCM": 24.3}, {"member": "Si(OH)₃–NHSiH₃", "ωB97M-V": 60.9, "PBE0-D3(BJ)": 58.1, "r²SCAN-D4": 53.9, "LC-ωPBE-D3(BJ)": 58.0, "ωB97M-V in C-PCM": 59.7}]}]}